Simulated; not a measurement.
{"subject": "Diffusion of Hf along the (11-21)[1-100] symmetric tilt boundary of Ru (hcp)", "series": ["Solutes and the host's own atoms diffusing along the (11-21)[1-100] symmetric tilt boundary of Ru (hcp), in which the moving element changes", "Diffusion of Hf along grain boundaries of Ru (hcp), in which the boundary changes", "Diffusion of Hf along the (11-21)[1-100] symmetric tilt boundary of metals, in which the host changes"], "method": "Plane-wave PAW r²SCAN, at a cutoff of 450 eV, with no spin–orbit coupling, zero-point energy, tunnelling or entropy. The periodic cell has 160 sites and one defect, 9.4 Å from its images. Its size is fixed, as are the atoms at its second boundary, 12.9 Å away. The perfect crystal's cell has 96 sites, and meshes that are about as dense. A learned potential proposed the defect's forms and the hops between them, some of several atoms at once, within about 4.5 Å of the boundary. An optimiser of ours then relaxed on r²SCAN's forces the forms that might be lowest, and the forms and saddles of the lowest routes, aiming at 0.03 eV/Å, on 5 k-points and with a Gaussian smearing of 0.25 eV. Those runs had no spin. It passed by those of the host's hops that the potential, corrected by the case's DFT results, put about 0.3 eV or more under their route's top. Hops in which atoms pass from site to site in a ring round the cell were left out. Each relaxed hop was traced from end to end, in steps that move no atom by more than about 1 Å, so a short one may have no points but its ends and its top. No frequencies were calculated. Each energy is a single point on 29 k-points, with a search for lower electronic states, extrapolated from a smearing of 0.15 eV. There the program solves a few k-points and interpolates to the rest, and the search's trials take a coarser mesh. The other methods are such single points on r²SCAN's deciding structures, on 29 k-points, scaled to their own volume of Ru: PBEsol (360 eV, lengths × 0.9954) and RPBE (360 eV, lengths × 1.0116). Lengths, charges and moments are r²SCAN's. A route is a chain of hops that carries Hf on without end, at least partly along the named direction, and its migration barrier is its highest point over that defect's lowest form. A guest and its vacancy or extra atom travel together, within about half the cell's width, so routes on which they part are left out. Each activation energy counts from the lowest state in its own cell, so where the boundary binds the mover it can have a higher one than the crystal and still carry more. An activation energy adds the cost of forming that defect from the lowest state of Hf in the same cell, with the host's atoms taken from or given to the perfect crystal.", "known_errors": "In random cases without a gap, a second search, twice as hard and on another potential, changed the easiest direction's value by 0.03 eV on average (2% of the mean value), and by over 0.1 eV in 4 of 32, and the other direction's by 0.02 eV on average (1% of the mean value), and by over 0.1 eV in 3 of 32. In tests, mostly of metals' grain boundaries, a new search in a cell of about twice the area changed the easiest direction's value by 0.15 eV on average (8% of the mean value), and by over 0.1 eV in 7 of 12, and the other direction's by 0.13 eV on average (6% of the mean value), and by over 0.1 eV in 3 of 11. One ordered boundary or interface at 0 K isn't a real one, which is more disordered and has many routes.", "lab_check": "This sort missed its lab check, of activation energies in metals. Differences between guests in one metal were off by 0.41 eV, or 148% of their measured size. Differences between metals' self-diffusion were off by 0.50 eV, or 54% of their measured size. Most guests' measurements are of the triple product, which includes segregation, and were compared with the route's top over the guest in the perfect crystal. The median of three of our higher-energy boundaries stood for a polycrystal. Each was taken in its easiest direction, though a real polycrystal needs the harder ones too.", "clean_boundary": {"method": "r²SCAN", "crystal": "hcp", "disorientation_deg": 35.21, "energy_J_m2": 0.995, "excess_volume_A": 0.05, "work_of_separation_J_m2": 6.13, "roomiest_hole_radius_A": 1.89, "roomiest_hole_radius_in_the_bulk_A": 1.89, "repeat_in_coincidence_cells": 1, "found_by": "A search of 2,897 trials on interatomic potentials, ranked by the learned PET-MAD, varied the grains' slide, the boundary's number of atoms and its repeat, at the crystal's composition. r²SCAN relaxed the lowest candidates, and this is the lowest of those that ended soundly, or the simplest that ties with it."}, "in_the_perfect_crystal": [{"defect": "Hf on a site", "searched": {"PET-MAD": {"starts": 5, "forms": 1}, "r²SCAN": {"forms": 1}}, "forms": [{"form": "A", "Hf": {"neighbours_A": {"Ru": [2.71, 2.71, 2.71, 2.71, 2.71, 2.71, 2.76, 2.76, 2.76, 2.76, 2.76, 2.76]}, "next_atom_beyond_those_A": 3.77, "Voronoi_volume_A3": 14.4, "from_the_nearest_Ru_site_A": 0.0, "Bader_charge_e": 1.61}, "over_the_lowest_form_eV": {"r²SCAN": 0.0}}], "lowest_form_over_the_lowest_state_of_Hf_here_eV": {"r²SCAN": 0.0, "PBEsol": 0.0, "RPBE": 0.0}}, {"defect": "Hf in place of Ru, with one Ru vacancy", "searched": {"PET-MAD": {"starts": 40, "forms": 9, "paths": 36}, "r²SCAN": {"forms": 4, "paths": 3}}, "forms": [{"form": "A", "Hf": {"neighbours_A": {"Ru": [2.64, 2.65, 2.67, 2.67, 2.76, 2.76, 2.78, 2.84, 2.84, 2.85, 2.85]}, "next_atom_beyond_those_A": 3.61, "Voronoi_volume_A3": 16.2, "from_the_nearest_Ru_site_A": 0.22, "Bader_charge_e": 1.63}, "emptiest_Ru_site_before_it_was_emptied": {"neighbours_A": {"Ru": [2.64, 2.64, 2.64, 2.64, 2.64, 2.64, 2.7, 2.7, 2.7, 2.7, 2.7, 2.7]}, "next_atom_beyond_those_A": 3.78, "Voronoi_volume_A3": 13.5}, "nearest_atom_to_that_site_now_A": 2.42, "Hf_to_that_A": 2.42, "over_the_lowest_form_eV": {"r²SCAN": 0.0}}, {"form": "B", "Hf": {"neighbours_A": {"Ru": [2.65, 2.65, 2.68, 2.71, 2.71, 2.71, 2.78, 2.78, 2.83, 2.84, 2.95]}, "next_atom_beyond_those_A": 3.59, "Voronoi_volume_A3": 16.0, "from_the_nearest_Ru_site_A": 0.2, "Bader_charge_e": 1.62}, "emptiest_Ru_site_before_it_was_emptied": {"neighbours_A": {"Ru": [2.64, 2.64, 2.64, 2.64, 2.64, 2.64, 2.7, 2.7, 2.7, 2.7, 2.7, 2.7]}, "next_atom_beyond_those_A": 3.78, "Voronoi_volume_A3": 13.5}, "nearest_atom_to_that_site_now_A": 2.5, "Hf_to_that_A": 2.5, "over_the_lowest_form_eV": {"r²SCAN": 0.09}}, {"form": "C", "Hf": {"neighbours_A": {"Ru": [2.7, 2.7, 2.7, 2.7, 2.71, 2.71, 2.76, 2.76, 2.76, 2.76, 2.76, 2.76]}, "next_atom_beyond_those_A": 3.77, "Voronoi_volume_A3": 14.4, "from_the_nearest_Ru_site_A": 0.01, "Bader_charge_e": 1.61}, "emptiest_Ru_site_before_it_was_emptied": {"neighbours_A": {"Ru": [2.64, 2.64, 2.64, 2.64, 2.64, 2.64, 2.7, 2.7, 2.7, 2.7, 2.7, 2.7]}, "next_atom_beyond_those_A": 3.78, "Voronoi_volume_A3": 13.5}, "nearest_atom_to_that_site_now_A": 2.61, "Hf_to_that_A": 4.68, "over_the_lowest_form_eV": {"r²SCAN": 0.32}}], "lowest_form_over_the_lowest_state_of_Hf_here_eV": {"r²SCAN": 2.51, "PBEsol": 2.69, "RPBE": 2.34}, "main_hops": [{"hop": 1, "between_forms": ["B", "B"], "atoms_that_move_A": [["Hf", 2.3]], "Hf_at_the_top": {"neighbours_A": {"Ru": [2.47, 2.51, 2.51, 2.56, 2.92, 2.92, 2.93, 2.93]}, "next_atom_beyond_those_A": 3.5, "Voronoi_volume_A3": 17.7, "Bader_charge_e": 1.61}, "top_over_its_two_ends_eV": {"r²SCAN": [1.02, 1.02]}, "top_over_the_lowest_form_eV": {"r²SCAN": 1.11}}, {"hop": 2, "between_forms": ["B", "one that isn't listed"], "atoms_that_move_A": [["Ru", 2.64]], "Ru_at_the_top": {"neighbours_A": {"Ru": [2.4, 2.45, 2.45, 2.55, 2.8, 2.8, 2.89, 2.89]}, "next_atom_beyond_those_A": 3.36, "Voronoi_volume_A3": 16.8, "Bader_charge_e": 0.04}, "top_over_the_lowest_form_eV": {"r²SCAN": 2.29}}, {"hop": 3, "between_forms": ["B", "C"], "atoms_that_move_A": [["Ru", 2.61]], "Ru_at_the_top": {"neighbours_A": {"Ru": [2.39, 2.44, 2.44, 2.55, 2.81, 2.81, 2.82, 2.82]}, "next_atom_beyond_those_A": 3.48, "Voronoi_volume_A3": 16.7, "Bader_charge_e": 0.04}, "top_over_its_two_ends_eV": {"r²SCAN": [2.27, 2.04]}, "top_over_the_lowest_form_eV": {"r²SCAN": 2.36}}], "lowest_route_in_any_direction": {"hops_in_a_repeat": 6, "repeat_A": 2.7, "highest_hop": 3, "migration_barrier_eV": {"r²SCAN": 2.36, "PBEsol": 2.42, "RPBE": 2.16}}}, {"defect": "Hf as an interstitial, or on a site beside an interstitial Ru atom", "not_calculated": "The learned potential put this defect's forms, and any routes that it found, over 1 eV above another's."}], "at_the_boundary": [{"defect": "Hf on a site", "searched": {"PET-MAD": {"starts": 23, "forms": 7}, "r²SCAN": {"forms": 3}}, "forms": [{"form": "A", "Hf": {"height_A": 1.27, "neighbours_A": {"Ru": [2.61, 2.64, 2.64, 2.69, 2.72, 2.73, 2.75, 2.8, 2.8, 2.82, 2.94, 3.11, 3.27]}, "next_atom_beyond_those_A": 3.77, "Voronoi_volume_A3": 14.7, "from_the_nearest_Ru_site_A": 0.08, "Bader_charge_e": 1.61}, "over_the_lowest_form_eV": {"r²SCAN": 0.0}}, {"form": "B", "Hf": {"height_A": 0.63, "neighbours_A": {"Ru": [2.58, 2.64, 2.65, 2.7, 2.7, 2.73, 2.76, 2.77, 2.79, 2.85, 2.97, 3.07, 3.29]}, "next_atom_beyond_those_A": 3.75, "Voronoi_volume_A3": 14.7, "from_the_nearest_Ru_site_A": 0.1, "Bader_charge_e": 1.6}, "over_the_lowest_form_eV": {"r²SCAN": 0.05}}], "lowest_form_over_the_lowest_state_of_Hf_here_eV": {"r²SCAN": 0.0, "PBEsol": 0.0, "RPBE": 0.0}}, {"defect": "Hf in place of Ru, with one Ru vacancy", "searched": {"PET-MAD": {"starts": 267, "forms": 246, "paths": 920}, "r²SCAN": {"forms": 28, "paths": 24, "further_tops_looked_at": 35}}, "forms": [{"form": "A", "Hf": {"height_A": 1.19, "neighbours_A": {"Ru": [2.6, 2.63, 2.64, 2.71, 2.77, 2.79, 2.8, 2.92, 2.95, 2.97, 3.04]}, "next_atom_beyond_those_A": 3.47, "Voronoi_volume_A3": 16.9, "from_the_nearest_Ru_site_A": 0.4, "Bader_charge_e": 1.65}, "emptiest_Ru_site_before_it_was_emptied": {"height_A": 0.72, "neighbours_A": {"Ru": [2.52, 2.57, 2.61, 2.64, 2.65, 2.65, 2.66, 2.67, 2.7, 2.72, 2.99, 3.11]}, "next_atom_beyond_those_A": 3.41, "Voronoi_volume_A3": 13.7}, "nearest_atom_to_that_site_now_A": 2.18, "Hf_to_that_A": 2.18, "over_the_lowest_form_eV": {"r²SCAN": 0.0}}, {"form": "B", "Hf": {"height_A": 0.75, "neighbours_A": {"Ru": [2.57, 2.62, 2.67, 2.75, 2.8, 2.8, 2.83, 2.83, 2.86, 3.08, 3.12]}, "next_atom_beyond_those_A": 3.42, "Voronoi_volume_A3": 17.0, "from_the_nearest_Ru_site_A": 0.48, "Bader_charge_e": 1.64}, "emptiest_Ru_site_before_it_was_emptied": {"height_A": 1.34, "neighbours_A": {"Ru": [2.57, 2.58, 2.58, 2.63, 2.67, 2.67, 2.68, 2.69, 2.69, 2.7, 2.85, 3.11]}, "next_atom_beyond_those_A": 3.41, "Voronoi_volume_A3": 13.7}, "nearest_atom_to_that_site_now_A": 2.11, "Hf_to_that_A": 2.11, "over_the_lowest_form_eV": {"r²SCAN": 0.05}}, {"form": "C", "Hf": {"height_A": 0.33, "neighbours_A": {"Ru": [2.59, 2.61, 2.71, 2.74, 2.78, 2.83, 2.91, 2.99, 3.05, 3.09, 3.15]}, "next_atom_beyond_those_A": 3.26, "Voronoi_volume_A3": 17.6, "from_the_nearest_Ru_site_A": 0.6, "Bader_charge_e": 1.68}, "emptiest_Ru_site_before_it_was_emptied": {"height_A": 0.72, "neighbours_A": {"Ru": [2.52, 2.57, 2.61, 2.64, 2.65, 2.65, 2.66, 2.67, 2.7, 2.72, 2.99, 3.11]}, "next_atom_beyond_those_A": 3.41, "Voronoi_volume_A3": 13.7}, "nearest_atom_to_that_site_now_A": 1.93, "Hf_to_that_A": 1.93, "over_the_lowest_form_eV": {"r²SCAN": 0.05}}, {"form": "D", "Hf": {"height_A": 0.56, "neighbours_A": {"Ru": [2.6, 2.63, 2.65, 2.66, 2.77, 2.78, 2.79, 2.91, 2.97, 3.02, 3.1, 3.27]}, "next_atom_beyond_those_A": 3.5, "Voronoi_volume_A3": 16.8, "from_the_nearest_Ru_site_A": 0.45, "Bader_charge_e": 1.64}, "emptiest_Ru_site_before_it_was_emptied": {"height_A": 0.0, "neighbours_A": {"Ru": [2.58, 2.58, 2.61, 2.61, 2.65, 2.65, 2.71, 2.71, 2.78, 2.78, 2.85, 2.85]}, "next_atom_beyond_those_A": 3.63, "Voronoi_volume_A3": 13.7}, "nearest_atom_to_that_site_now_A": 2.17, "Hf_to_that_A": 2.17, "over_the_lowest_form_eV": {"r²SCAN": 0.22}}, {"form": "E", "Hf": {"height_A": 0.97, "neighbours_A": {"Ru": [2.58, 2.6, 2.69, 2.72, 2.77, 2.84, 2.86, 2.87, 2.88, 2.95, 3.04, 3.14]}, "next_atom_beyond_those_A": 3.64, "Voronoi_volume_A3": 16.6, "from_the_nearest_Ru_site_A": 0.37, "Bader_charge_e": 1.64}, "emptiest_Ru_site_before_it_was_emptied": {"height_A": 1.34, "neighbours_A": {"Ru": [2.57, 2.58, 2.58, 2.63, 2.67, 2.67, 2.68, 2.69, 2.69, 2.7, 2.85, 3.11]}, "next_atom_beyond_those_A": 3.41, "Voronoi_volume_A3": 13.7}, "nearest_atom_to_that_site_now_A": 2.32, "Hf_to_that_A": 2.32, "over_the_lowest_form_eV": {"r²SCAN": 0.27}}, {"form": "F", "Hf": {"height_A": 1.24, "neighbours_A": {"Ru": [2.59, 2.62, 2.66, 2.68, 2.73, 2.8, 2.81, 2.85, 2.86, 2.92, 3.11, 3.17]}, "next_atom_beyond_those_A": 3.69, "Voronoi_volume_A3": 16.1, "from_the_nearest_Ru_site_A": 0.17, "Bader_charge_e": 1.62}, "emptiest_Ru_site_before_it_was_emptied": {"height_A": 0.72, "neighbours_A": {"Ru": [2.52, 2.57, 2.61, 2.64, 2.65, 2.65, 2.66, 2.67, 2.7, 2.72, 2.99, 3.11]}, "next_atom_beyond_those_A": 3.41, "Voronoi_volume_A3": 13.7}, "nearest_atom_to_that_site_now_A": 2.41, "Hf_to_that_A": 2.51, "over_the_lowest_form_eV": {"r²SCAN": 0.31}}, {"form": "G", "Hf": {"height_A": 0.57, "neighbours_A": {"Ru": [2.54, 2.61, 2.66, 2.71, 2.8, 2.8, 2.84, 2.85, 2.91, 2.92, 3.01]}, "next_atom_beyond_those_A": 3.5, "Voronoi_volume_A3": 16.4, "from_the_nearest_Ru_site_A": 0.3, "Bader_charge_e": 1.62}, "emptiest_Ru_site_before_it_was_emptied": {"height_A": 0.0, "neighbours_A": {"Ru": [2.58, 2.58, 2.61, 2.61, 2.65, 2.65, 2.71, 2.71, 2.78, 2.78, 2.85, 2.85]}, "next_atom_beyond_those_A": 3.63, "Voronoi_volume_A3": 13.7}, "nearest_atom_to_that_site_now_A": 2.36, "Hf_to_that_A": 2.36, "over_the_lowest_form_eV": {"r²SCAN": 0.48}}, {"form": "H", "Hf": {"height_A": 0.04, "neighbours_A": {"Ru": [2.58, 2.6, 2.64, 2.7, 2.76, 2.76, 2.78, 2.83, 2.83, 2.98, 3.01]}, "next_atom_beyond_those_A": 3.43, "Voronoi_volume_A3": 16.0, "from_the_nearest_Ru_site_A": 0.21, "Bader_charge_e": 1.6}, "emptiest_Ru_site_before_it_was_emptied": {"height_A": 0.72, "neighbours_A": {"Ru": [2.52, 2.57, 2.61, 2.64, 2.65, 2.65, 2.66, 2.67, 2.7, 2.72, 2.99, 3.11]}, "next_atom_beyond_those_A": 3.41, "Voronoi_volume_A3": 13.7}, "nearest_atom_to_that_site_now_A": 2.44, "Hf_to_that_A": 2.44, "over_the_lowest_form_eV": {"r²SCAN": 0.48}}, {"form": "I", "Hf": {"height_A": 0.64, "neighbours_A": {"Ru": [2.58, 2.63, 2.65, 2.68, 2.7, 2.71, 2.75, 2.76, 2.79, 2.87, 2.98, 3.04, 3.32]}, "next_atom_beyond_those_A": 3.72, "Voronoi_volume_A3": 14.6, "from_the_nearest_Ru_site_A": 0.09, "Bader_charge_e": 1.6}, "emptiest_Ru_site_before_it_was_emptied": {"height_A": 0.72, "neighbours_A": {"Ru": [2.52, 2.57, 2.61, 2.64, 2.65, 2.65, 2.66, 2.67, 2.7, 2.72, 2.99, 3.11]}, "next_atom_beyond_those_A": 3.41, "Voronoi_volume_A3": 13.7}, "nearest_atom_to_that_site_now_A": 2.32, "Hf_to_that_A": 4.69, "over_the_lowest_form_eV": {"r²SCAN": 0.61}}, {"form": "J", "Hf": {"height_A": 1.25, "neighbours_A": {"Ru": [2.63, 2.64, 2.67, 2.71, 2.73, 2.74, 2.75, 2.77, 2.8, 2.82, 2.88, 2.99]}, "next_atom_beyond_those_A": 3.4, "Voronoi_volume_A3": 14.7, "from_the_nearest_Ru_site_A": 0.1, "Bader_charge_e": 1.61}, "emptiest_Ru_site_before_it_was_emptied": {"height_A": 1.94, "neighbours_A": {"Ru": [2.58, 2.62, 2.65, 2.65, 2.66, 2.67, 2.68, 2.7, 2.72, 2.72, 2.74, 2.78]}, "next_atom_beyond_those_A": 3.63, "Voronoi_volume_A3": 13.6}, "nearest_atom_to_that_site_now_A": 2.41, "Hf_to_that_A": 3.99, "over_the_lowest_form_eV": {"r²SCAN": 1.0}}], "lowest_form_over_the_lowest_state_of_Hf_here_eV": {"r²SCAN": 1.37, "PBEsol": 1.53, "RPBE": 1.29}, "main_hops": [{"hop": 1, "between_forms": ["H", "G"], "atoms_that_move_A": [["Hf", 2.15]], "Hf_at_the_top": {"height_A": 0.28, "neighbours_A": {"Ru": [2.45, 2.54, 2.55, 2.56]}, "next_atom_beyond_those_A": 2.91, "Voronoi_volume_A3": 17.8, "Bader_charge_e": 1.6}, "top_over_its_two_ends_eV": {"r²SCAN": [0.71, 0.71]}, "top_over_the_lowest_form_eV": {"r²SCAN": 1.19}}, {"hop": 2, "between_forms": ["H", "H"], "atoms_that_move_A": [["Ru", 2.56]], "Ru_at_the_top": {"height_A": 0.0, "neighbours_A": {"Ru": [2.53, 2.54, 2.59, 2.59, 2.77, 2.78], "Hf": [2.61]}, "next_atom_beyond_those_A": 3.18, "Voronoi_volume_A3": 17.3, "Bader_charge_e": -0.11}, "top_over_its_two_ends_eV": {"r²SCAN": [1.3, 1.3]}, "top_over_the_lowest_form_eV": {"r²SCAN": 1.78}}, {"hop": 3, "between_forms": ["one that isn't listed", "one that isn't listed"], "atoms_that_move_A": [["Ru", 2.42]], "Ru_at_the_top": {"height_A": 0.25, "neighbours_A": {"Ru": [2.38, 2.49, 2.55, 2.56, 2.75, 2.99, 3.01, 3.04]}, "next_atom_beyond_those_A": 3.16, "Voronoi_volume_A3": 16.8, "Bader_charge_e": 0.04}, "top_over_the_lowest_form_eV": {"r²SCAN": 1.8}}, {"hop": 4, "between_forms": ["one that isn't listed", "D"], "atoms_that_move_A": [["Ru", 2.64]], "Ru_at_the_top": {"height_A": 0.75, "neighbours_A": {"Ru": [2.45, 2.52, 2.62, 2.66, 2.74, 2.8, 3.01], "Hf": [2.6]}, "next_atom_beyond_those_A": 3.18, "Voronoi_volume_A3": 17.0, "Bader_charge_e": -0.12}, "top_over_the_lowest_form_eV": {"r²SCAN": 1.82}}, {"hop": 5, "between_forms": ["one that isn't listed", "one that isn't listed"], "atoms_that_move_A": [["Ru", 2.31]], "Ru_at_the_top": {"height_A": 0.66, "neighbours_A": {"Ru": [2.53, 2.53, 2.57, 2.6, 2.77, 2.86, 2.87, 2.96, 3.14]}, "next_atom_beyond_those_A": 3.21, "Voronoi_volume_A3": 17.3, "Bader_charge_e": 0.06}, "top_over_the_lowest_form_eV": {"r²SCAN": 1.84}}, {"hop": 6, "between_forms": ["I", "D"], "atoms_that_move_A": [["Ru", 2.44]], "Ru_at_the_top": {"height_A": 0.31, "neighbours_A": {"Ru": [2.35, 2.48, 2.51, 2.52]}, "next_atom_beyond_those_A": 2.86, "Voronoi_volume_A3": 16.7, "Bader_charge_e": -0.01}, "top_over_its_two_ends_eV": {"r²SCAN": [1.26, 1.65]}, "top_over_the_lowest_form_eV": {"r²SCAN": 1.87}}, {"hop": 7, "between_forms": ["one that isn't listed", "one that isn't listed"], "atoms_that_move_A": [["Ru", 2.59]], "Ru_at_the_top": {"height_A": 0.09, "neighbours_A": {"Ru": [2.46, 2.49, 2.51, 2.51, 2.57, 2.61, 2.77, 2.83]}, "next_atom_beyond_those_A": 3.38, "Voronoi_volume_A3": 16.1, "Bader_charge_e": 0.11, "moment_muB": 0.5}, "top_over_the_lowest_form_eV": {"r²SCAN": 1.88}}], "lowest_route_along_[1-100]": {"hops_in_a_repeat": 18, "repeat_A": {"[1-100]": 2.34, "[11-2-6]": 4.47}, "highest_hop": 7, "migration_barrier_eV": {"r²SCAN": 1.88, "PBEsol": 1.94, "RPBE": 1.73}}, "lowest_route_along_[11-2-6]": {"hops_in_a_repeat": 18, "repeat_A": {"[1-100]": 2.34, "[11-2-6]": 4.47}, "highest_hop": 7, "migration_barrier_eV": {"r²SCAN": 1.88, "PBEsol": 1.98, "RPBE": 1.77}}}, {"defect": "Hf as an interstitial, or on a site beside an interstitial Ru atom", "not_calculated": "The learned potential put this defect's forms, and any routes that it found, over 1 eV above another's."}], "result": {"in the perfect crystal": {"carried_in_r²SCAN_by": "Hf in place of Ru, with one Ru vacancy", "activation_energy_eV": {"r²SCAN": 4.86, "PBEsol": 5.12, "RPBE": 4.51}}, "along [1-100]": {"carried_in_r²SCAN_by": "Hf in place of Ru, with one Ru vacancy", "activation_energy_eV": {"r²SCAN": 3.25, "PBEsol": 3.47, "RPBE": 3.02}}, "along [11-2-6]": {"carried_in_r²SCAN_by": "Hf in place of Ru, with one Ru vacancy", "activation_energy_eV": {"r²SCAN": 3.25, "PBEsol": 3.51, "RPBE": 3.06}}, "segregation_energy_eV_negative_if_bound": {"r²SCAN": -0.5, "PBEsol": -0.52, "RPBE": -0.46}, "easiest_top_over_the_lowest_state_in_the_perfect_crystal_eV": {"r²SCAN": 2.75, "PBEsol": 2.95, "RPBE": 2.55}, "easiest_direction_less_the_perfect_crystal_eV": {"r²SCAN": -1.61, "PBEsol": -1.65, "RPBE": -1.49}, "agreement": "The methods agree on the sign. In r²SCAN, PBEsol and RPBE the activation energy is lower along the boundary. They span 0.16 eV, or 10% of the largest.", "with_the_segregation_energy_counted": {"about": "That difference plus the segregation energy is the change in the activation energy of the flux of Hf, while it's dilute and in equilibrium with the perfect crystal. A strongly bound one soon fills its sites, and then gains less.", "easiest_direction_less_the_perfect_crystal_eV": {"r²SCAN": -2.11, "PBEsol": -2.17, "RPBE": -1.95}, "agreement": "The methods agree on the sign. In r²SCAN, PBEsol and RPBE that flux has a lower activation energy along the boundary. They span 0.22 eV, or 10% of the largest."}, "log10_rates": {"about": "The common logarithm of (kT/h) exp(−E/kT), per second, with that activation energy as E. The prefactor is assumed, and entropies and correlation are left out, so it may be off by a few powers of ten.", "at_100_C": {"easiest direction": {"r²SCAN": -31.0, "PBEsol": -34.0, "RPBE": -27.9, "spread": 6.1}, "perfect crystal": {"r²SCAN": -52.7, "PBEsol": -56.3, "RPBE": -48.0, "spread": 8.3}}, "at_400_C": {"easiest direction": {"r²SCAN": -11.2, "PBEsol": -12.8, "RPBE": -9.5, "spread": 3.3}, "perfect crystal": {"r²SCAN": -23.2, "PBEsol": -25.2, "RPBE": -20.6, "spread": 4.6}}}}, "structures": {"of": "Hf in place of Ru, with one Ru vacancy, at the boundary, relaxed in r²SCAN", "cell_A": [[9.3673, 0.0, 0.0], [-4.6836, 8.9433, 0.0], [0.0, 0.0, 25.8807]], "boundary_at_z_A": 12.94, "symbols": "Ru Ru Ru Ru Ru Ru Ru Ru Ru Ru Ru Ru Ru Ru Ru Ru Ru Ru Ru Ru Ru Ru Ru Ru Ru Ru Ru Ru Ru Ru Ru Ru Ru Ru Ru Ru Ru Ru Ru Ru Ru Ru Ru Ru Ru Ru Ru Ru Ru Ru Ru Ru Ru Ru Ru Ru Ru Ru Ru Ru Ru Ru Ru Ru Ru Ru Ru Ru Ru Ru Ru Ru Ru Ru Ru Ru Ru Ru Ru Ru Ru Ru Ru Ru Ru Ru Ru Ru Ru Ru Ru Ru Ru Ru Ru Ru Ru Ru Ru Ru Ru Ru Ru Ru Ru Ru Ru Ru Ru Ru Ru Ru Ru Ru Ru Ru Ru Ru Ru Ru Ru Ru Ru Ru Ru Ru Ru Ru Ru Ru Ru Ru Ru Ru Ru Ru Ru Ru Ru Ru Ru Ru Ru Ru Ru Ru Ru Ru Ru Ru Ru Ru Ru Ru Ru Ru Ru Ru Hf", "lowest_form_A": [[2.34, 2.52, 0.0], [1.03, 0.38, 0.72], [0.16, 2.82, 1.34], [3.35, 0.81, 1.94], [1.33, 0.81, 23.94], [-0.16, 2.82, 24.54], [3.65, 0.38, 25.16], [0.0, 6.99, 0.0], [-1.31, 4.85, 0.72], [-2.18, 7.29, 1.34], [1.01, 5.28, 1.94], [-1.01, 5.28, 23.94], [-2.5, 7.29, 24.54], [1.31, 4.85, 25.16], [7.02, 2.52, 0.0], [5.72, 0.38, 0.72], [4.84, 2.82, 1.34], [8.03, 0.81, 1.94], [6.02, 0.81, 23.94], [4.53, 2.82, 24.54], [8.33, 0.38, 25.16], [4.68, 6.99, 0.0], [3.38, 4.85, 0.72], [2.5, 7.29, 1.34], [5.69, 5.28, 1.94], [3.68, 5.28, 23.94], [2.18, 7.29, 24.54], [5.99, 4.85, 25.16], [2.49, 3.22, 2.61], [0.97, 1.19, 3.25], [0.18, 3.65, 3.89], [3.3, 1.62, 4.54], [2.52, 4.05, 5.19], [0.96, 2.02, 5.84], [2.51, -0.01, 6.47], [3.3, 2.43, 7.1], [0.17, 0.4, 7.76], [0.96, 2.82, 8.42], [2.51, 0.79, 9.02], [-1.39, 3.27, 9.69], [0.08, 1.23, 10.32], [0.98, 3.65, 10.99], [-1.34, 4.14, 12.23], [-0.1, 2.01, 13.01], [1.34, 4.08, 13.64], [2.2, 1.67, 14.36], [-0.99, 3.68, 14.9], [-0.15, 1.24, 15.53], [1.37, 3.3, 16.21], [2.17, 0.83, 16.84], [-0.96, 2.85, 17.48], [-0.17, 0.41, 18.13], [1.38, 2.45, 18.78], [2.17, 0.0, 19.41], [-0.96, 2.04, 20.05], [2.16, 4.07, 20.69], [1.38, 1.63, 21.34], [-0.18, 3.66, 21.99], [3.72, 1.2, 22.63], [2.19, 3.23, 23.27], [0.15, 7.7, 2.61], [-1.38, 5.67, 3.25], [-2.16, 8.12, 3.89], [0.96, 6.09, 4.54], [0.18, 8.53, 5.19], [-1.38, 6.49, 5.83], [0.17, 4.46, 6.48], [0.96, 6.89, 7.11], [-2.17, 4.86, 7.75], [-1.39, 7.3, 8.39], [0.17, 5.28, 9.06], [-3.72, 7.74, 9.71], [-2.2, 5.69, 10.32], [-1.32, 8.03, 10.96], [0.19, 6.07, 11.64], [-2.4, 6.51, 12.9], [-0.99, 8.55, 13.7], [-0.15, 6.12, 14.28], [-3.31, 8.16, 14.89], [-2.48, 5.73, 15.53], [-0.94, 7.74, 16.2], [-0.17, 5.3, 16.83], [-3.29, 7.34, 17.45], [-2.52, 4.89, 18.12], [-0.96, 6.92, 18.77], [-0.17, 4.48, 19.41], [-3.3, 6.51, 20.05], [-0.18, 8.54, 20.69], [-0.96, 6.1, 21.34], [-2.52, 8.13, 22.0], [1.37, 5.68, 22.63], [-0.15, 7.7, 23.27], [7.18, 3.22, 2.61], [5.65, 1.2, 3.25], [4.86, 3.65, 3.89], [7.99, 1.62, 4.54], [7.2, 4.06, 5.19], [5.64, 2.02, 5.84], [7.19, -0.01, 6.46], [7.98, 2.43, 7.1], [4.86, 0.4, 7.76], [5.63, 2.84, 8.4], [7.17, 0.8, 9.04], [3.3, 3.25, 9.7], [4.85, 1.23, 10.32], [5.67, 3.64, 11.01], [7.18, 1.63, 11.6], [3.41, 4.13, 12.2], [4.66, 1.97, 12.94], [5.99, 4.11, 13.66], [6.9, 1.64, 14.26], [3.7, 3.68, 14.89], [4.54, 1.25, 15.55], [6.07, 3.28, 16.18], [6.85, 0.83, 16.83], [3.73, 2.86, 17.48], [4.52, 0.41, 18.13], [6.07, 2.45, 18.77], [6.85, 0.0, 19.41], [3.72, 2.04, 20.05], [6.85, 4.07, 20.69], [6.06, 1.63, 21.34], [4.5, 3.66, 21.99], [8.4, 1.2, 22.63], [6.87, 3.23, 23.27], [4.84, 7.7, 2.61], [3.31, 5.67, 3.25], [2.52, 8.12, 3.88], [5.64, 6.09, 4.54], [4.86, 8.52, 5.19], [3.3, 6.5, 5.83], [4.86, 4.47, 6.48], [5.64, 6.91, 7.14], [2.51, 4.86, 7.75], [3.29, 7.3, 8.4], [4.85, 5.29, 9.06], [0.97, 7.71, 9.71], [2.49, 5.66, 10.32], [3.28, 8.1, 10.95], [4.81, 6.2, 11.68], [0.98, 8.55, 12.2], [2.38, 6.44, 12.91], [3.76, 8.55, 13.55], [4.56, 6.16, 14.3], [1.4, 8.15, 14.85], [2.19, 5.72, 15.53], [3.73, 7.75, 16.18], [4.51, 5.29, 16.83], [1.39, 7.33, 17.47], [2.17, 4.89, 18.13], [3.73, 6.92, 18.76], [4.51, 4.48, 19.41], [1.38, 6.51, 20.04], [4.51, 8.54, 20.69], [3.72, 6.1, 21.34], [2.16, 8.13, 21.99], [6.06, 5.68, 22.63], [4.53, 7.7, 23.27], [2.31, 1.33, 11.75]], "top_of_the_easiest_route_A": [[2.34, 2.52, 0.0], [1.03, 0.38, 0.72], [0.16, 2.82, 1.34], [3.35, 0.81, 1.94], [1.33, 0.81, 23.94], [-0.16, 2.82, 24.54], [3.65, 0.38, 25.16], [0.0, 6.99, 0.0], [-1.31, 4.85, 0.72], [-2.18, 7.29, 1.34], [1.01, 5.28, 1.94], [-1.01, 5.28, 23.94], [-2.5, 7.29, 24.54], [1.31, 4.85, 25.16], [7.02, 2.52, 0.0], [5.72, 0.38, 0.72], [4.84, 2.82, 1.34], [8.03, 0.81, 1.94], [6.02, 0.81, 23.94], [4.53, 2.82, 24.54], [8.33, 0.38, 25.16], [4.68, 6.99, 0.0], [3.38, 4.85, 0.72], [2.5, 7.29, 1.34], [5.69, 5.28, 1.94], [3.68, 5.28, 23.94], [2.18, 7.29, 24.54], [5.99, 4.85, 25.16], [2.5, 3.23, 2.61], [0.98, 1.2, 3.25], [0.2, 3.66, 3.89], [3.32, 1.63, 4.53], [2.54, 4.07, 5.19], [0.98, 2.04, 5.83], [2.54, 0.01, 6.46], [3.33, 2.45, 7.11], [0.21, 0.41, 7.77], [0.99, 2.86, 8.43], [2.54, 0.82, 9.01], [-1.34, 3.26, 9.69], [0.16, 1.22, 10.33], [0.96, 3.73, 10.96], [-1.32, 4.09, 12.23], [-0.12, 1.96, 13.02], [1.34, 4.03, 13.64], [2.14, 1.58, 14.34], [-1.0, 3.65, 14.91], [-0.18, 1.2, 15.55], [1.34, 3.24, 16.2], [2.13, 0.79, 16.84], [-0.99, 2.84, 17.48], [-0.21, 0.38, 18.13], [1.35, 2.41, 18.78], [2.14, -0.02, 19.41], [-0.99, 2.02, 20.05], [2.14, 4.06, 20.69], [1.36, 1.61, 21.34], [-0.2, 3.65, 21.99], [3.7, 1.2, 22.63], [2.18, 3.22, 23.27], [0.16, 7.7, 2.61], [-1.37, 5.68, 3.25], [-2.14, 8.13, 3.89], [0.98, 6.1, 4.54], [0.2, 8.54, 5.18], [-1.35, 6.51, 5.82], [0.2, 4.47, 6.47], [0.98, 6.92, 7.11], [-2.13, 4.88, 7.74], [-1.35, 7.33, 8.39], [0.2, 5.32, 9.06], [-3.69, 7.75, 9.74], [-2.16, 5.7, 10.3], [-1.32, 8.1, 10.96], [0.2, 6.12, 11.62], [-3.64, 8.59, 12.24], [-2.21, 6.46, 12.83], [-1.02, 8.57, 13.66], [-0.19, 6.08, 14.28], [-3.45, 8.01, 14.82], [-2.55, 5.7, 15.56], [-1.0, 7.73, 16.19], [-0.2, 5.28, 16.81], [-3.35, 7.29, 17.47], [-2.55, 4.87, 18.13], [-0.99, 6.91, 18.77], [-0.2, 4.46, 19.42], [-3.33, 6.5, 20.04], [-0.2, 8.53, 20.7], [-0.98, 6.09, 21.34], [-2.54, 8.12, 22.0], [1.36, 5.67, 22.63], [-0.16, 7.7, 23.27], [7.18, 3.23, 2.61], [5.66, 1.2, 3.25], [4.88, 3.66, 3.89], [8.0, 1.62, 4.54], [7.22, 4.07, 5.19], [5.66, 2.04, 5.84], [7.22, 0.0, 6.47], [8.02, 2.43, 7.11], [4.89, 0.42, 7.76], [5.68, 2.87, 8.39], [7.23, 0.82, 9.06], [3.36, 3.32, 9.65], [4.92, 1.26, 10.3], [5.69, 3.69, 11.03], [7.19, 1.66, 11.58], [3.53, 4.26, 12.22], [4.75, 1.98, 12.95], [6.85, 1.68, 14.29], [3.66, 3.68, 14.84], [4.49, 1.24, 15.56], [6.04, 3.26, 16.19], [6.82, 0.82, 16.84], [3.69, 2.84, 17.48], [4.48, 0.39, 18.12], [6.04, 2.43, 18.77], [6.82, -0.01, 19.42], [3.7, 2.03, 20.04], [6.83, 4.06, 20.69], [6.05, 1.62, 21.34], [4.49, 3.65, 21.99], [8.39, 1.2, 22.63], [6.86, 3.23, 23.27], [4.84, 7.7, 2.61], [3.32, 5.68, 3.25], [2.54, 8.13, 3.89], [5.66, 6.1, 4.54], [4.88, 8.54, 5.19], [3.32, 6.52, 5.83], [4.88, 4.49, 6.5], [5.68, 6.92, 7.1], [2.54, 4.9, 7.74], [3.34, 7.32, 8.42], [4.91, 5.31, 9.06], [1.0, 7.75, 9.7], [2.56, 5.71, 10.33], [3.41, 8.06, 11.07], [4.7, 6.39, 12.85], [1.02, 8.58, 12.22], [2.22, 6.43, 13.06], [3.63, 8.56, 13.7], [5.9, 4.22, 13.68], [1.32, 8.13, 14.93], [2.14, 5.68, 15.58], [3.69, 7.72, 16.18], [4.46, 5.27, 16.82], [1.35, 7.31, 17.49], [2.13, 4.86, 18.14], [3.69, 6.9, 18.78], [4.49, 4.47, 19.38], [1.35, 6.5, 20.06], [4.49, 8.53, 20.69], [3.71, 6.09, 21.34], [2.14, 8.12, 21.99], [6.05, 5.67, 22.63], [4.52, 7.7, 23.27], [2.52, 1.74, 11.67]]}, "run_times": ["search for forms and paths on the learned potential PET-MAD, 15 runs (95 to 160 atoms): 2 to 2,318 s each on 8 vCPUs (AMD EPYC, Intel Xeon).", "search for forms and paths on the learned potential PET-MAD, 2 runs (159 to 161 atoms): 4,350 to 7,883 s each on 16 vCPUs (AMD EPYC, Intel Xeon).", "force constants on the learned potential PET-MAD, from which DFT's optimiser starts, 19 runs (159 to 160 atoms): 47 to 282 s each on 8 vCPUs (AMD EPYC, Intel Xeon).", "r²SCAN relaxations of forms, paths and saddles in the DFT code, 22 runs (159 to 160 atoms): 16 to 205 s each on one H100.", "r²SCAN single point, with a search for lower electronic states, in the DFT code, 23 runs (159 to 160 atoms): 58 to 109 s each on one H100.", "PBEsol stresses of the perfect crystal, for its lattice, in the DFT code (2 atoms): 13 s on 16 vCPUs (AMD EPYC).", "PBEsol single point, with a search for lower electronic states, in the DFT code, 8 runs (159 to 160 atoms): 27 to 33 s each on one H100.", "RPBE stresses of the perfect crystal, for its lattice, in the DFT code (2 atoms): 13 s on 16 vCPUs (AMD EPYC).", "RPBE single point, with a search for lower electronic states, in the DFT code, 9 runs (159 to 160 atoms): 28 to 42 s each on one H100.", "PBEsol single point, with a search for lower electronic states, in the DFT code (160 atoms): 29 s on one H200.", "r²SCAN relaxations of forms, paths and saddles in the DFT code, 8 runs (95 to 96 atoms): 336 to 754 s each on 8 vCPUs (AMD EPYC 9755).", "r²SCAN single point, with a search for lower electronic states, in the DFT code, 8 runs (95 to 96 atoms): 676 to 1,179 s each on 8 vCPUs (AMD EPYC, AMD EPYC 9755).", "PBEsol single point, with a search for lower electronic states, in the DFT code, 4 runs (95 to 96 atoms): 238 to 477 s each on 8 vCPUs (AMD EPYC, AMD EPYC 9755).", "RPBE single point, with a search for lower electronic states, in the DFT code, 4 runs (95 to 96 atoms): 251 to 551 s each on 8 vCPUs (AMD EPYC, AMD EPYC 9755)."]}